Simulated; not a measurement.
{"material": "amorphous Si₅₀La₃₀Ta₂₀ oxide", "family": "silicate, aluminate and oxynitride glasses", "design": {"Al": 0, "Mg": 0, "Sr": 0, "La": 30, "Y": 0, "Sc": 0, "Ta": 20, "Ti": 0, "nitrogen": 0}, "nominal_atomic_percent": {"Si": 16.95, "La": 10.17, "Ta": 6.78, "O": 66.1}, "method": "One small cell of this glass, which a learned potential quenched from the melt. r²SCAN in the DFT code relaxed the atoms without spin, in a cell whose volume the potential had set, and HSE06 was run on the result. A gap lies between a cell's highest filled and lowest empty levels at Γ, so tail and defect states count. The formation energy is from the elements' crystals and O₂ and N₂ molecules, with no correction. The quench is many orders of magnitude faster than any real melt's, and the glass has no hydrogen or pores, so a deposited film may be denser or lighter. This composition may crystallise or unmix when it is really melted.", "check_against_measurements": "None of these values has been checked against measurements.", "atoms_in_the_cell": {"La": 8, "O": 55, "Si": 14, "Ta": 6}, "shows_crystalline_order": false, "formation_energy_ev_per_atom": -3.158, "r2scan_gap_ev": 4.173, "hse06_gap_ev": 5.3, "relaxation": {"converged": true, "steps": 13, "energy_change_ev": -0.268, "largest_force_left_ev_per_angstrom": 0.031}, "structure_from_the_learned_potential": {"cubic_cell_side_angstrom": 10.702, "positions_angstrom": {"La": [[0.611, 7.472, 2.734], [1.399, 5.105, 5.35], [3.498, 3.312, 7.718], [4.293, 0.683, 3.026], [8.374, 3.934, 4.481], [4.656, 10.04, 7.259], [6.401, 6.509, 7.234], [8.629, 5.377, 0.088]], "O": [[5.287, 1.66, 8.159], [8.576, 10.232, 1.848], [6.696, 3.16, 10.498], [10.201, 6.876, 4.829], [6.769, 10.432, 3.807], [9.844, 1.227, 6.859], [5.649, 8.495, 8.657], [3.723, 0.729, 5.444], [3.899, 4.315, 5.562], [1.172, 9.651, 10.6], [1.228, 1.339, 1.17], [7.234, 8.877, 0.078], [8.089, 1.305, 8.681], [2.419, 7.123, 1.438], [10.638, 4.104, 3.555], [1.213, 0.054, 5.071], [8.204, 9.803, 6.935], [0.434, 2.823, 8.871], [7.587, 4.495, 1.975], [3.104, 6.361, 9.677], [4.655, 6.148, 3.865], [4.87, 8.738, 3.925], [6.513, 5.075, 5.282], [0.821, 9.879, 2.559], [5.51, 3.535, 3.464], [0.602, 5.247, 9.92], [2.486, 3.483, 10.336], [2.233, 1.968, 3.698], [2.53, 10.095, 8.078], [2.405, 7.327, 4.432], [10.578, 3.446, 0.808], [6.908, 6.499, 9.746], [2.211, 3.989, 2.146], [9.694, 9.492, 4.323], [4.887, 7.673, 0.388], [7.735, 3.017, 6.773], [4.227, 5.18, 0.913], [0.933, 7.519, 8.879], [8.618, 3.977, 8.93], [7.251, 8.122, 5.174], [1.862, 2.514, 6.256], [7.11, 8.148, 2.55], [10.322, 1.362, 3.45], [9.327, 7.611, 1.251], [8.635, 6.936, 7.133], [4.445, 7.666, 6.187], [3.188, 10.314, 1.533], [6.277, 0.951, 1.598], [10.139, 4.156, 6.27], [5.626, 4.324, 8.121], [0.085, 8.88, 6.905], [4.424, 2.662, 1.321], [7.858, 2.076, 2.929], [9.973, 10.32, 8.933], [1.946, 5.274, 7.643]], "Si": [[0.088, 10.579, 3.91], [6.539, 8.776, 3.913], [6.14, 7.897, 10.079], [8.141, 8.695, 1.398], [2.212, 1.337, 5.233], [1.672, 6.116, 8.988], [3.626, 6.666, 0.507], [7.527, 0.528, 2.572], [3.353, 3.829, 1.034], [0.826, 3.633, 10.199], [5.1, 4.719, 4.54], [8.955, 0.204, 7.81], [1.639, 10.471, 1.188], [4.007, 7.455, 4.634]], "Ta": [[6.758, 2.83, 8.524], [0.907, 9.386, 8.644], [0.725, 2.715, 2.513], [6.411, 3.015, 1.691], [9.297, 8.217, 5.947], [9.609, 2.992, 7.584]]}}, "structure_relaxed_by_dft": {"cubic_cell_side_angstrom": 10.702, "positions_angstrom": {"La": [[0.604, 7.573, 2.73], [1.392, 5.185, 5.335], [3.51, 3.362, 7.717], [4.296, 0.647, 3.043], [8.363, 3.898, 4.515], [4.542, 10.013, 7.294], [6.413, 6.531, 7.236], [8.591, 5.344, 0.074]], "O": [[5.189, 1.692, 8.146], [8.573, 10.243, 1.786], [6.708, 3.134, 10.518], [10.296, 6.843, 4.818], [6.825, 10.441, 3.786], [9.776, 1.208, 6.978], [5.626, 8.491, 8.654], [3.705, 0.771, 5.483], [3.907, 4.336, 5.546], [1.183, 9.699, 10.596], [1.27, 1.393, 1.157], [7.219, 8.898, 0.038], [7.804, 1.076, 8.656], [2.374, 7.111, 1.384], [10.617, 4.093, 3.559], [1.193, 0.109, 5.127], [8.258, 9.703, 6.899], [0.457, 2.83, 8.897], [7.576, 4.491, 1.988], [3.115, 6.346, 9.645], [4.732, 6.156, 3.878], [4.918, 8.76, 3.916], [6.537, 5.038, 5.324], [0.921, 9.942, 2.572], [5.551, 3.525, 3.488], [0.6, 5.249, 9.933], [2.494, 3.515, 10.369], [2.239, 1.972, 3.703], [2.409, 10.157, 8.059], [2.462, 7.328, 4.391], [10.594, 3.475, 0.838], [6.877, 6.499, 9.759], [2.223, 4.006, 2.2], [9.801, 9.422, 4.276], [4.86, 7.7, 0.389], [7.773, 2.942, 6.815], [4.221, 5.206, 0.925], [0.894, 7.527, 8.968], [8.624, 3.864, 8.953], [7.31, 8.083, 5.134], [1.819, 2.567, 6.264], [7.133, 8.165, 2.516], [10.345, 1.359, 3.447], [9.317, 7.608, 1.198], [8.679, 6.858, 7.087], [4.464, 7.691, 6.175], [3.234, 10.349, 1.472], [6.251, 0.971, 1.601], [10.107, 4.148, 6.247], [5.669, 4.288, 8.094], [0.087, 8.834, 6.926], [4.425, 2.689, 1.337], [7.9, 2.09, 2.854], [9.898, 10.276, 8.97], [1.9, 5.331, 7.62]], "Si": [[0.134, 10.584, 3.918], [6.586, 8.779, 3.897], [6.117, 7.907, 10.078], [8.142, 8.7, 1.348], [2.205, 1.384, 5.259], [1.649, 6.129, 8.996], [3.608, 6.678, 0.485], [7.535, 0.534, 2.521], [3.35, 3.856, 1.067], [0.839, 3.641, 10.229], [5.133, 4.719, 4.554], [8.855, 0.133, 7.854], [1.678, 10.531, 1.168], [4.056, 7.463, 4.615]], "Ta": [[6.733, 2.761, 8.507], [0.842, 9.381, 8.672], [0.74, 2.731, 2.536], [6.402, 3.026, 1.679], [9.316, 8.163, 5.947], [9.674, 2.995, 7.592]]}}, "run_times": ["a learned potential's quench at 7 K/ps in LAMMPS, 4 melts to a run, 4 runs (401 atoms): 3,290 to 3,663 s each on 4 vCPUs (AMD EPYC).", "a learned potential's quench of 6 small cells in LAMMPS (80 atoms): 187 s on 4 vCPUs (AMD EPYC).", "r²SCAN relaxation, 6 runs (80 to 83 atoms): 44 to 101 s each on 16 vCPUs (AMD EPYC).", "r²SCAN single point, 6 runs (80 to 83 atoms): 10 to 14 s each on 16 vCPUs (AMD EPYC, Intel Xeon).", "HSE06 single point, 6 runs (80 to 83 atoms): 16 to 25 s each on 16 vCPUs (AMD EPYC, Intel Xeon)."]}